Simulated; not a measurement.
{"series": "Adsorption of the compounds MMe3 on fluorinated anatase TiO₂(101), with 5.2 terminal F and 5.2 bridging F per nm²", "what_changes": "the central atom M", "about": "These values are gathered from the members' own records, and the series may have further members that aren't given here. A pair of members is compared in the methods that have both. The methods disagree on it if two put it in opposite orders, each by more than any stated margin, and it's otherwise too close to tell if one is within that margin. Signs are counted likewise. A percentage is null where the mean size is within the margin. Agreement between methods doesn't show that they're right.", "quantities": [{"quantity": "adsorption energy, in eV", "methods_and_checks": ["Plane-wave PAW DFT, with one adsorbate in a periodic slab's cell. A learned potential proposed the poses, r²SCAN+rVV10 relaxed the best, and the other functionals took its lowest structure, which they relaxed again on metals and left as it was elsewhere, so another form may be lower in them. Each value is for the lowest structure found in which the adsorbate stays whole, counted from the clean slab and the free adsorbate, and is negative for binding. A member that reacted in every start, or in effect in its lowest structure, is missing. Reactions weren't searched for and no barrier was calculated, so a member with no remark on a lower product may be only metastable too. Members can also differ in their cell, as each one's coverage shows, and unlike surfaces in their slab's thickness and in how fully they're ended."], "members": [{"member": "AlMe3", "note": "0.9 per nm²; Al bonded to the surface's F at 1.76 Å; counted from the monomer, though its vapour can be largely dimers; on a denser k-mesh than usual; this state may have a partly filled band, so its energy may depend more than usual on the coverage; the search also met a lower product of a reaction, at -3.85 eV in r²SCAN+rVV10; that product may have a partly filled band, so its energy may depend more than usual on the coverage; its class is unchecked against measurements; its own record has a doubt", "r²SCAN+rVV10": -0.86, "rev-vdW-DF2": -0.71, "RPBE-D3": -0.68}, {"member": "GaMe3", "note": "0.9 per nm²; Ga partly bonded to the surface's F at 2.28 Å; its class is unchecked against measurements; its own record has a doubt", "r²SCAN+rVV10": -0.5, "rev-vdW-DF2": -0.43, "RPBE-D3": -0.44, "HSE06-D3": -0.44}, {"member": "InMe3", "note": "0.9 per nm²; In bonded to the surface's F at 2.19 Å; on a denser k-mesh than usual; this state may have a partly filled band, so its energy may depend more than usual on the coverage; the search also met a lower product of a reaction, at -2.65 eV in r²SCAN+rVV10; that product may have a partly filled band, so its energy may depend more than usual on the coverage; its class is unchecked against measurements; its own record has a doubt", "r²SCAN+rVV10": -0.8, "rev-vdW-DF2": -0.6, "RPBE-D3": -0.57}], "agreement": {"margin": 0.05, "all methods": {"on_each_member's_sign": {"agree": 3, "disagree": 0}, "on_each_pair's_order": {"agree": 3, "disagree": 0}}, "rev-vdW-DF2 against r²SCAN+rVV10": {"on_each_member's_sign": {"agree": 3, "disagree": 0}, "on_each_pair's_order": {"agree": 3, "disagree": 0}, "mean_difference": 0.14, "mean_absolute_difference_as_percent_of_the_mean_size": 19.4, "mean_absolute_difference_in_changes_between_members_as_percent_of_their_mean_size": 36.1}, "RPBE-D3 against r²SCAN+rVV10": {"on_each_member's_sign": {"agree": 3, "disagree": 0}, "on_each_pair's_order": {"agree": 3, "disagree": 0}, "mean_difference": 0.157, "mean_absolute_difference_as_percent_of_the_mean_size": 21.8, "mean_absolute_difference_in_changes_between_members_as_percent_of_their_mean_size": 47.2}}}]}